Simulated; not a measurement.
{"series": "incorporation of an adatom, as the top layers change (dopant: C; crystal: Si; face: (001)-2×1; cover: none)", "what_changes": "the top layers", "about": "These values are gathered from the members' own records, and the series may have further members that aren't given here. A pair of members is compared in the methods that have both. The methods disagree on it if two put it in opposite orders, each by more than any stated margin, and it's otherwise too close to tell if one is within that margin. Signs are counted likewise. A percentage is null where the mean size is within the margin. Agreement between methods doesn't show that they're right.", "quantities": [{"quantity": "the incorporation energy, in eV", "methods_and_checks": ["Plane-wave PAW DFT on slabs in the DFT code, with no zero-point terms. A learned potential proposed the structures, r²SCAN+rVV10 converged them, and any other method is a single point on those. This sort of energy hasn't been checked against measurements. RPBE has no dispersion term, so can put a state that dispersion binds, as it does a large adsorbed molecule, far too high. The methods' agreement is therefore also counted without it."], "members": [{"member": "the crystal's own", "r²SCAN+rVV10": -0.66, "HSE06-D3(BJ)": -0.66, "rev-vdW-DF2": -0.64, "RPBE": -0.63}, {"member": "with its top layer of As", "r²SCAN+rVV10": -0.79, "HSE06-D3(BJ)": -0.66, "rev-vdW-DF2": -0.69, "RPBE": -0.74}, {"member": "with its top layer of Ge", "r²SCAN+rVV10": -2.0, "HSE06-D3(BJ)": -2.05, "rev-vdW-DF2": -2.11, "RPBE": -2.09}, {"member": "with its top layer of Sb", "note": "Its own record lists a doubt. The program warned of one of its states in rev-vdW-DF2 and RPBE.", "r²SCAN+rVV10": -2.18, "HSE06-D3(BJ)": -2.06, "rev-vdW-DF2": -2.0, "RPBE": -2.07}], "agreement": {"margin": 0.03, "all methods but RPBE": {"on_each_member's_sign": {"agree": 4, "disagree": 0}, "on_each_pair's_order": {"agree": 4, "disagree": 1, "too_close_to_tell": 1}}, "all methods": {"on_each_member's_sign": {"agree": 4, "disagree": 0}, "on_each_pair's_order": {"agree": 4, "disagree": 1, "too_close_to_tell": 1}}, "HSE06-D3(BJ) against r²SCAN+rVV10": {"on_each_member's_sign": {"agree": 4, "disagree": 0}, "on_each_pair's_order": {"agree": 4, "disagree": 0, "too_close_to_tell": 2}, "mean_difference": 0.05, "mean_absolute_difference_as_percent_of_the_mean_size": 5.3, "mean_absolute_difference_in_changes_between_members_as_percent_of_their_mean_size": 11.4}, "rev-vdW-DF2 against r²SCAN+rVV10": {"on_each_member's_sign": {"agree": 4, "disagree": 0}, "on_each_pair's_order": {"agree": 5, "disagree": 1}, "mean_difference": 0.0475, "mean_absolute_difference_as_percent_of_the_mean_size": 7.3, "mean_absolute_difference_in_changes_between_members_as_percent_of_their_mean_size": 16.5}, "RPBE against r²SCAN+rVV10": {"on_each_member's_sign": {"agree": 4, "disagree": 0}, "on_each_pair's_order": {"agree": 5, "disagree": 0, "too_close_to_tell": 1}, "mean_difference": 0.025, "mean_absolute_difference_as_percent_of_the_mean_size": 5.0, "mean_absolute_difference_in_changes_between_members_as_percent_of_their_mean_size": 10.7}}}]}